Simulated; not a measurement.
{"formula": "Ba4LaTa10O30", "space_group": "Imm2", "property": "plasma frequency and Fermi velocity", "method": {"name": "r²SCAN", "program": "The DFT code and BoltzTraP2 26.3.1", "known_error": "In our tests on 28 metals, its plasma frequencies missed the measured ones by 13% in the median and were mostly too high, most of all in the magnets Fe and FeSn, at 1.7 and 2.6 times the measured."}, "notes": ["BoltzTraP2 interpolated the bands from 497 irreducible k-points. The sums over the Fermi surface are at 300 K, without spin–orbit coupling. The plasma frequency is Drude's, unscreened. All electrons are taken to have one mean free path λ, which isn't calculated. Correlations that make electrons heavier are left out."], "caution": "The crystal's structure or ground state is in some doubt; see the notes after the results.", "values": {"plasma_frequency_eV": 1.7, "rms_fermi_velocity_1e5_m_per_s": 3.93, "resistivity_times_mean_free_path_1e-16_ohm_m2": 70.9, "lowest_plasma_frequency_eV": 1.04, "highest_plasma_frequency_eV": 2.3, "resistivity_times_mean_free_path_along_best_axis_1e-16_ohm_m2": 40.5, "resistivity_times_mean_free_path_along_worst_axis_1e-16_ohm_m2": 145}, "structure": {"cell": {"a": 7.915, "b": 10.329, "c": 15.175}, "sites": [["Ba", "2a", 0, 0, 0], ["Ba", "2a", 0, 0, 0.4095], ["Ba", "2b", 0, 0.5, 0.4934], ["Ba", "2b", 0, 0.5, 0.8974], ["La", "2a", 0, 0, 0.7065], ["Ta", "4c", 0.2505, 0, 0.1987], ["Ta", "8e", 0.2436, 0.3102, 0.3283], ["Ta", "8e", 0.2446, 0.3132, 0.074], ["O", "2a", 0, 0, 0.187], ["O", "2b", 0, 0.5, 0.711], ["O", "4c", 0.2366, 0, 0.8638], ["O", "4c", 0.2667, 0, 0.5336], ["O", "4d", 0, 0.1568, 0.5736], ["O", "4d", 0, 0.1824, 0.8269], ["O", "4d", 0, 0.3026, 0.0689], ["O", "4d", 0, 0.3275, 0.3367], ["O", "8e", 0.2325, 0.371, 0.6035], ["O", "8e", 0.2373, 0.1279, 0.2957], ["O", "8e", 0.2462, 0.2485, 0.4506], ["O", "8e", 0.2494, 0.1431, 0.7007]], "relaxed_in": "r²SCAN", "starting_structure": "a guess, made by putting other elements into another crystal's structure, and relaxing or resizing it with learned potentials"}, "ground_state": {"method": "r²SCAN", "program": "dft", "energy_above_hull_meV_per_atom": 11, "magnetic_order": "none"}, "notes_on_the_results": {"notes": ["The plasma frequency is 2.30 eV along a, 1.50 along c and 1.04 along b, with a root mean square of 1.70. On their own k-mesh, these sums have 0.098 states per eV and atom at the Fermi level.", "The resistivity times λ is 40.5 × 10⁻¹⁶ Ω m² along a, 93.3 along c and 145 along b, with a harmonic mean of 70.9.", "The remaining notes are on the crystal's structure and ground state.", "The ground state's Fermi level lies about 0.4 eV above a gap of about 2.9 eV, with 1 electron between them for every 45 atoms. A functional without exact exchange, or a high symmetry, can spread out a carrier that the real crystal traps."]}, "run_times": {"this_property": ["r²SCAN single point with band energies, 7 runs (45 atoms, 72 k-points): from 65 s (bands at 30 k-points) to 6.2 min (bands at 497 k-points) on 16 vCPUs (Intel Xeon), summing to 26 min.", "BoltzTraP2, band interpolation and Boltzmann transport, 4 runs (45 atoms, 5 bands): from 1 s (30 irreducible k-points) to 2 s (497 irreducible k-points) on 4 vCPUs (AMD EPYC), summing to 5 s.", "Together these used 7.1 vCPU-hours."]}}